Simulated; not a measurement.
{"formula": "Fr2RbInI6", "space_group": "Fm-3m", "property": "band gap", "method": {"name": "HSE06, without phonons or spin–orbit coupling, but for the values that name the coupling", "program": "dft", "known_error": "In our tests on 31 oxides and halides of Zn, Cd, Ga, In, Ge, Sn or Sb, HSE06's gap was nearly always narrower than the measured one, by 0.55 eV on average."}, "notes": ["The change that spin–orbit coupling makes to the gap is from HSE06 made self-consistent with it.", "The remaining notes are on the crystal's structure and ground state.", "Nearly all the compounds of Fr from which the hull is built are copies of like elements' compounds, so a missing competing phase is likelier than usual."], "values": {"band_gap_eV": 2.44, "gap_type": "direct", "valence_top_at": "Γ", "conduction_bottom_at": "Γ", "least_direct_gap_eV": 2.44, "band_gap_with_spin_orbit_eV": 2.22, "least_direct_gap_with_spin_orbit_eV": 2.22}, "structure": {"cell": {"a": 12.544}, "sites": [["Fr", "8c", 0.25, 0.25, 0.25], ["Rb", "4a", 0, 0, 0], ["In", "4b", 0.5, 0.5, 0.5], ["I", "24e", 0.269, 0, 0]], "relaxed_in": "r²SCAN+rVV10", "starting_structure": "a guess, made by putting other elements into another crystal's structure, with its cell estimated from like compounds, by learned potentials and a fit to DFT's volumes"}, "ground_state": {"method": "r²SCAN+rVV10", "program": "dft", "energy_above_hull_meV_per_atom": 55, "band_gap_eV": 1.92, "band_gap_with_spin_orbit_eV": 1.73, "magnetic_order": "none"}, "run_times": {"this_property": ["HSE06 single point with band energies (10 atoms, 3×3×3 k-mesh, bands at 3 k-points): 14 s on 32 vCPUs (AMD EPYC).", "HSE06 single point (10 atoms, 2×2×2 k-mesh): 9 s on 16 vCPUs (Intel Xeon).", "HSE06+SOC single point (10 atoms, 2×2×2 k-mesh): 3.7 min on 32 vCPUs (Intel Xeon).", "Together these used 2.1 vCPU-hours."]}}